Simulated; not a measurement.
{"series": "Guests on sites of Si at the stacking fault on (1 1 0), with a shift of 1/4[1 -1 1] in C11b WSi2", "what_changes": "the guest", "about": "These values are gathered from the members' own records, and the series may have further members that aren't given here. A pair of members is compared in the methods that have both. The methods disagree on it if two put it in opposite orders, each by more than any stated margin, and it's otherwise too close to tell if one is within that margin. Signs are counted likewise. A percentage is null where the mean size is within the margin. Agreement between methods doesn't show that they're right.", "quantities": [{"quantity": "the segregation energy on the site nearest the fault's middle, in eV", "methods_and_checks": ["Each energy is against a site far from the fault, and is negative where the fault binds the guest. r²SCAN relaxed a member in the DFT code, with plane waves and PAW, and any other functional is a single point on that structure, scaled to its own volume but for HSE06 and TASK. These segregation energies haven't been checked against measurements."], "members": [{"member": "a vacancy of Si", "r2SCAN": -0.777, "PBEsol": -0.722, "RPBE": -0.707}, {"member": "B on a site of Si", "r2SCAN": -0.229, "PBEsol": -0.213, "RPBE": -0.214}, {"member": "C on a site of Si", "note": "The guest lies 0.59 Å off its site at the reference, and not every direction was tried at each site. ", "r2SCAN": -0.016, "PBEsol": 0.055, "RPBE": 0.016}, {"member": "N on a site of Si", "note": "The guest lies 1.01 Å off its site at the reference, and not every direction was tried at each site. ", "r2SCAN": -0.73, "PBEsol": -0.705, "RPBE": -0.747}, {"member": "O on a site of Si", "note": "The two farthest sites differ by 0.107 eV, or 17% of the largest energy near the fault, so the reference is that uncertain. The guest lies 0.89 Å off its site at the reference, and not every direction was tried at each site. ", "r2SCAN": -0.648, "PBEsol": -0.548, "RPBE": -0.538}, {"member": "F on a site of Si", "note": "The guest lies 0.52 Å off its site at the reference, and not every direction was tried at each site. ", "r2SCAN": -0.291, "PBEsol": -0.283, "RPBE": -0.269}, {"member": "Al on a site of Si", "r2SCAN": -0.183, "PBEsol": -0.171, "RPBE": -0.165}, {"member": "P on a site of Si", "r2SCAN": 0.22, "PBEsol": 0.2, "RPBE": 0.197}, {"member": "S on a site of Si", "r2SCAN": 0.39, "PBEsol": 0.366, "RPBE": 0.338}, {"member": "Ga on a site of Si", "r2SCAN": -0.147, "PBEsol": -0.141, "RPBE": -0.132}, {"member": "Ge on a site of Si", "r2SCAN": 0.052, "PBEsol": 0.045, "RPBE": 0.047}, {"member": "As on a site of Si", "r2SCAN": 0.266, "PBEsol": 0.245, "RPBE": 0.241}, {"member": "Se on a site of Si", "r2SCAN": 0.455, "PBEsol": 0.428, "RPBE": 0.408}, {"member": "In on a site of Si", "r2SCAN": -0.077, "PBEsol": -0.081, "RPBE": -0.072}, {"member": "Sn on a site of Si", "r2SCAN": 0.116, "PBEsol": 0.1, "RPBE": 0.102}, {"member": "Sb on a site of Si", "r2SCAN": 0.318, "PBEsol": 0.286, "RPBE": 0.278}], "agreement": {"margin": 0.01, "all methods": {"on_each_member's_sign": {"agree": 15, "disagree": 1}, "on_each_pair's_order": {"agree": 118, "disagree": 1, "too_close_to_tell": 1}}, "PBEsol against r2SCAN": {"on_each_member's_sign": {"agree": 15, "disagree": 1}, "on_each_pair's_order": {"agree": 119, "disagree": 0, "too_close_to_tell": 1}, "mean_difference": 0.00887, "mean_absolute_difference_as_percent_of_the_mean_size": 9.0, "mean_absolute_difference_in_changes_between_members_as_percent_of_their_mean_size": 9.2}, "RPBE against r2SCAN": {"on_each_member's_sign": {"agree": 15, "disagree": 1}, "on_each_pair's_order": {"agree": 119, "disagree": 1}, "mean_difference": 0.004, "mean_absolute_difference_as_percent_of_the_mean_size": 10.4, "mean_absolute_difference_in_changes_between_members_as_percent_of_their_mean_size": 10.6}}}, {"quantity": "the segregation energy on the next site, 3.4 Å from the fault's middle, in eV", "methods_and_checks": ["Each energy is against a site far from the fault, and is negative where the fault binds the guest. r²SCAN relaxed a member in the DFT code, with plane waves and PAW, and any other functional is a single point on that structure, scaled to its own volume but for HSE06 and TASK. These segregation energies haven't been checked against measurements."], "members": [{"member": "a vacancy of Si", "r2SCAN": -0.233, "PBEsol": -0.217, "RPBE": -0.211}, {"member": "B on a site of Si", "r2SCAN": -0.085, "PBEsol": -0.085, "RPBE": -0.083}, {"member": "C on a site of Si", "note": "The guest lies 0.59 Å off its site at the reference, and not every direction was tried at each site. ", "r2SCAN": -0.104, "PBEsol": -0.092, "RPBE": -0.134}, {"member": "N on a site of Si", "note": "The guest lies 1.01 Å off its site at the reference, and not every direction was tried at each site. ", "r2SCAN": -0.323, "PBEsol": -0.303, "RPBE": -0.296}, {"member": "O on a site of Si", "note": "The two farthest sites differ by 0.107 eV, or 17% of the largest energy near the fault, so the reference is that uncertain. The guest lies 0.89 Å off its site at the reference, and not every direction was tried at each site. ", "r2SCAN": -0.413, "PBEsol": -0.325, "RPBE": -0.34}, {"member": "F on a site of Si", "note": "The guest lies 0.52 Å off its site at the reference, and not every direction was tried at each site. ", "r2SCAN": -0.019, "PBEsol": -0.026, "RPBE": -0.024}, {"member": "Al on a site of Si", "r2SCAN": -0.054, "PBEsol": -0.052, "RPBE": -0.049}, {"member": "P on a site of Si", "r2SCAN": 0.06, "PBEsol": 0.05, "RPBE": 0.043}, {"member": "S on a site of Si", "r2SCAN": 0.02, "PBEsol": 0.023, "RPBE": 0.014}, {"member": "Ga on a site of Si", "r2SCAN": -0.037, "PBEsol": -0.037, "RPBE": -0.032}, {"member": "Ge on a site of Si", "r2SCAN": 0.022, "PBEsol": 0.019, "RPBE": 0.019}, {"member": "As on a site of Si", "r2SCAN": 0.079, "PBEsol": 0.067, "RPBE": 0.06}, {"member": "Se on a site of Si", "r2SCAN": 0.064, "PBEsol": 0.063, "RPBE": 0.053}, {"member": "In on a site of Si", "r2SCAN": -0.003, "PBEsol": -0.008, "RPBE": -0.004}, {"member": "Sn on a site of Si", "r2SCAN": 0.051, "PBEsol": 0.046, "RPBE": 0.046}, {"member": "Sb on a site of Si", "r2SCAN": 0.119, "PBEsol": 0.106, "RPBE": 0.099}], "agreement": {"margin": 0.01, "all methods": {"on_each_member's_sign": {"agree": 15, "disagree": 0, "too_close_to_tell": 1}, "on_each_pair's_order": {"agree": 113, "disagree": 0, "too_close_to_tell": 7}}, "PBEsol against r2SCAN": {"on_each_member's_sign": {"agree": 15, "disagree": 0, "too_close_to_tell": 1}, "on_each_pair's_order": {"agree": 115, "disagree": 0, "too_close_to_tell": 5}, "mean_difference": 0.00531, "mean_absolute_difference_as_percent_of_the_mean_size": 11.7, "mean_absolute_difference_in_changes_between_members_as_percent_of_their_mean_size": 12.8}, "RPBE against r2SCAN": {"on_each_member's_sign": {"agree": 15, "disagree": 0, "too_close_to_tell": 1}, "on_each_pair's_order": {"agree": 114, "disagree": 0, "too_close_to_tell": 6}, "mean_difference": 0.00106, "mean_absolute_difference_as_percent_of_the_mean_size": 14.9, "mean_absolute_difference_in_changes_between_members_as_percent_of_their_mean_size": 15.3}}}]}